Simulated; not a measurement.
{"formula": "Fr2RbCuF6", "space_group": "Fm-3m", "property": "effective masses", "method": {"name": "r²SCAN without spin–orbit coupling or phonons, as the bare bands' conductivity masses, averaged over each edge's carriers at 300 K", "program": "The DFT code and BoltzTraP2 26.3.1"}, "notes": ["The distance to the next band is the least at one k-point, among the states within 0.1 eV of the edge.", "The masses are averaged over magnetic domains.", "The moments are held in their order, which a real crystal may have lost at 300 K. Another order, even of nearly the same energy, can halve or double a heavy mass.", "Values are capped at 50 mₑ. A heavier mass is only rough, and the interpolation's noise can make it far too light.", "The remaining notes are on the crystal's structure and ground state.", "Nearly all the compounds of Fr from which the hull is built are copies of like elements' compounds, so a missing competing phase is likelier than usual.", "r²SCAN can choose the wrong magnetic order, or give one to a crystal that really has none."], "caution": "Some of these results are doubtful; see the notes after them.", "values": {"electron_mass_mₑ": "over 50", "electron_density_of_states_mass_mₑ": 39, "effective_density_of_conduction_states_at_300_K_per_cm3": 6e+21, "distance_to_the_next_conduction_band_of_its_spin_eV": 0.0, "hole_mass_mₑ": "over 50", "hole_density_of_states_mass_mₑ": 41, "effective_density_of_valence_states_at_300_K_per_cm3": 6.6e+21, "distance_to_the_next_valence_band_of_its_spin_eV": 0.0}, "structure": {"cell": {"a": 9.208}, "sites": [["Fr", "8c", 0.25, 0.25, 0.25], ["Rb", "4a", 0, 0, 0], ["Cu", "4b", 0.5, 0.5, 0.5], ["F", "24e", 0.2933, 0, 0]], "relaxed_in": "r²SCAN", "starting_structure": "a guess, made by putting other elements into another crystal's structure, with its cell estimated from like compounds, by learned potentials and a fit to DFT's volumes"}, "ground_state": {"method": "r²SCAN", "program": "dft", "energy_above_hull_meV_per_atom": 0, "magnetic_order": "antiferromagnetic"}, "notes_on_the_results": {"notes": ["Electrons: 430 mₑ in all directions. Their density-of-states mass, with all bands and valleys, is 38.7 mₑ. At the edge's own wavevector, the next band of its spin lies 0.02 eV higher. Among the states within 0.1 eV of the edge, that vertical distance falls to zero.", "Holes: 210 mₑ in all directions. Their density-of-states mass, with all bands and valleys, is 41.2 mₑ. At the edge's own wavevector, the next band of its spin lies 0.01 eV lower. Among the states within 0.1 eV of the edge, that vertical distance falls to zero.", "The gap of these bands, 2.33 eV, is well under HSE06's, 4.30, but HSE06 can overstate the gaps of such compounds, so either may be the nearer.", "The magnetic cell is twice as large as the crystal's primitive cell. That folds the bands, so the next band can be the same one, brought from another wavevector.", "The interpolation failed our checks on a uniform k-mesh of 196 points, so these masses are from one of 392, with any finer points near the band edges.", "The remaining notes are on the crystal's structure and ground state.", "Without a U, the gap in r²SCAN of a compound with moments on an open d shell can be several times too narrow."], "on_the_method": {"known_error": "We have no test on magnets or on bands as narrow as its electrons' and holes', whose masses depend strongly on the functional, and whose real carriers often hop as small polarons."}}, "run_times": {"this_property": ["r²SCAN single point with band energies, 9 runs (20 atoms, 108 k-points, spin-polarised): from 16 s (bands at 32 k-points) to 2.8 min (bands at 320 k-points) on 16 vCPUs, summing to 8.8 min.", "BoltzTraP2, band interpolation and Boltzmann transport, 2 runs (20 atoms, 14 bands): 5 s (28 irreducible k-points) and 5 s (54 irreducible k-points) on 4 vCPUs (AMD EPYC).", "Together these used 2.4 vCPU-hours."]}}